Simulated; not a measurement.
{"series": "Guests at the Σ5 (310)[001] symmetric tilt boundary of Ag (fcc)", "what_changes": "the guest", "about": "These values are gathered from the members' own records, and the series may have further members that aren't given here. A pair of members is compared in the methods that have both. The methods disagree on it if two put it in opposite orders, each by more than any stated margin, and it's otherwise too close to tell if one is within that margin. Signs are counted likewise. A percentage is null where the mean size is within the margin. Agreement between methods doesn't show that they're right.", "quantities": [{"quantity": "segregation energy, in eV: the guest's lowest form at the boundary less its lowest in the bulk, so negative where it's bound", "methods_and_checks": ["r²SCAN relaxations, from a learned potential's search, with the other methods as single points on those structures, scaled to their own lattices. They're at 0 K, with one guest in a small periodic cell. In our tests on 14 cases in metals, twice the area moved the lowest segregation energy by 0.04 eV on average (6% of the mean size, and at most 0.20 eV), and the change in the work of separation by 0.05 eV on average (5% of the mean size, and at most 0.39 eV). Harder searches on other potentials found a form over 0.05 eV lower, in the bulk or at the boundary, in none of 40 random cases, and on the faces in 1 of 40. This sort missed its lab check, of segregation energies in metals. Differences between guests' enthalpies in one metal were off by 0.43 eV, or 139% of their measured size. The median of three of our higher-energy boundaries stood for a polycrystal. Ours is the lowest site's energy at 0 K, while a measurement is made hot, and averages over many sites."], "members": [{"member": "S", "r²SCAN": -0.56, "PBEsol": -0.59, "RPBE": -0.51}, {"member": "Ni", "r²SCAN": -0.31, "PBEsol": -0.28, "RPBE": -0.26}, {"member": "Ga", "r²SCAN": -0.27, "PBEsol": -0.32, "RPBE": -0.22}, {"member": "Te", "r²SCAN": -0.65, "PBEsol": -0.69, "RPBE": -0.47}], "agreement": {"margin": 0.05, "all methods": {"on_each_member's_sign": {"agree": 4, "disagree": 0}, "on_each_pair's_order": {"agree": 4, "disagree": 0, "too_close_to_tell": 2}}, "PBEsol against r²SCAN": {"on_each_member's_sign": {"agree": 4, "disagree": 0}, "on_each_pair's_order": {"agree": 5, "disagree": 0, "too_close_to_tell": 1}, "mean_difference": -0.0225, "mean_absolute_difference_as_percent_of_the_mean_size": 8.4, "mean_absolute_difference_in_changes_between_members_as_percent_of_their_mean_size": 18.0}, "RPBE against r²SCAN": {"on_each_member's_sign": {"agree": 4, "disagree": 0}, "on_each_pair's_order": {"agree": 4, "disagree": 0, "too_close_to_tell": 2}, "mean_difference": 0.0825, "mean_absolute_difference_as_percent_of_the_mean_size": 18.4, "mean_absolute_difference_in_changes_between_members_as_percent_of_their_mean_size": 28.1}}}, {"quantity": "change in the ideal work of separation, in eV for each guest, when the boundary is parted into two free faces, with the guest in its lowest form on or just under either face", "methods_and_checks": ["r²SCAN relaxations, from a learned potential's search, with the other methods as single points on those structures, scaled to their own lattices. They're at 0 K, with one guest in a small periodic cell. In our tests on 14 cases in metals, twice the area moved the lowest segregation energy by 0.04 eV on average (6% of the mean size, and at most 0.20 eV), and the change in the work of separation by 0.05 eV on average (5% of the mean size, and at most 0.39 eV). Harder searches on other potentials found a form over 0.05 eV lower, in the bulk or at the boundary, in none of 40 random cases, and on the faces in 1 of 40. This sort passed its lab check, of the sign of a guest's effect on cohesion in metals. Most of those measurements are loose, and the size of the change is unchecked."], "members": [{"member": "S", "r²SCAN": -0.88, "PBEsol": -0.92, "RPBE": -0.8}, {"member": "Ni", "r²SCAN": 0.25, "PBEsol": 0.25, "RPBE": 0.21}, {"member": "Ga", "r²SCAN": 0.0, "PBEsol": 0.07, "RPBE": 0.1}, {"member": "Te", "r²SCAN": -1.19, "PBEsol": -1.05, "RPBE": -0.88}], "agreement": {"margin": 0.05, "all methods": {"on_each_member's_sign": {"agree": 3, "disagree": 0, "too_close_to_tell": 1}, "on_each_pair's_order": {"agree": 6, "disagree": 0}}, "PBEsol against r²SCAN": {"on_each_member's_sign": {"agree": 3, "disagree": 0, "too_close_to_tell": 1}, "on_each_pair's_order": {"agree": 6, "disagree": 0}, "mean_difference": 0.0425, "mean_absolute_difference_as_percent_of_the_mean_size": 10.8, "mean_absolute_difference_in_changes_between_members_as_percent_of_their_mean_size": 11.7}, "RPBE against r²SCAN": {"on_each_member's_sign": {"agree": 3, "disagree": 0, "too_close_to_tell": 1}, "on_each_pair's_order": {"agree": 6, "disagree": 0}, "mean_difference": 0.112, "mean_absolute_difference_as_percent_of_the_mean_size": 22.8, "mean_absolute_difference_in_changes_between_members_as_percent_of_their_mean_size": 20.6}}}]}